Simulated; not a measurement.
{"material": "Pnma Ca₂Sn(001) on R-3 MgTiO₃(01-12)", "family": "junctions of semiconductors and insulators", "design": {"substrate": "MgTiO3", "film": "Ca2Sn", "fit": 1}, "method": "One abrupt interface between two stoichiometric slabs in vacuum, at 0 K, with the film strained to the substrate. Indices are on the axes of each space group's standard setting. Each crystal was relaxed beforehand in r²SCAN+rVV10 in VASP. The learned potential PET-MAD ranked its faces and endings, and with D3 chose the arrangement, and but for magnetic metals and some other magnets set the film's thinning and inner displacements and each slab's far face, which DFT holds as they are. r²SCAN+rVV10 in our DFT code (PAW, 480 eV, dipole correction) relaxed up to 6 Å on each side of the interface, and the same atoms of each slab alone, for up to three pairs of endings. The values are those of the pair with the highest work of separation less the cost of its two cuts, which is the potential's less what the bare slabs gain in DFT. Band edges are those of the unstrained bulk crystals in HSE06, plus any spin–orbit shift from r²SCAN in VASP, lined up by the atoms' potentials in each slab's middle, and followed to the interface along any field there.", "check_against_measurements": {"summary": "The valence offsets were compared with published measurements on 103 pairs, whatever face was measured, and the conduction offsets on 40, many of them derived from measured gaps. They were 0.91 and 0.93 eV off (root mean square). Half of the valence offsets were within 0.38 eV, but 19 missed by over 1 eV, and the worst by 3.9 eV. Sorted afterwards, those with a face that is said to be made neutral by a partly filled plane, or with a warning of a field, did no better than predicting no change, and those with a gap of over 6 eV were about 1.2 eV off. The work and the dipole are unchecked. About a fifth of the library was added after this comparison: most of its magnets, ordered alloys and semimetals, every crystal of over 24 atoms, and those with Pr, Nd or a noble gas.", "properties": {"valence offset": {"bar": "missed, with a mean error in a change of 0.92 eV, against a bar of 0.35 and 1.76 for predicting no change", "least_change_taken_as_resolved": "0.95 eV"}, "conduction offset": {"bar": "missed, with a mean error in a change of 0.70 eV, against a bar of 0.35 and 1.42 for predicting no change", "least_change_taken_as_resolved": "0.95 eV"}}}, "known_limit": "Our DFT code often warns that a k-mesh, which is shifted off Γ, lacks the crystal's symmetry. For 107 bulk crystals with that warning, the HSE06 gaps were within 0.1 eV of VASP's. Its effect on the slabs is untested.", "warnings": ["Nothing tests how far the two crystals would react in time, or whether this interface could be grown. Other faces, endings or oxygen contents can give very different values."], "caution": "Some of these results are doubtful; see the notes after them.", "substrate": {"formula": "MgTiO3", "space_group": "R-3", "lattice_lengths_A": [5.045, 5.045, 13.805], "face": "(01-12)", "cells_in_the_ending": 1, "outer_planes_before_relaxing": "O₂, MgTi at 0.4 Å, O₂ at 1.2 Å, MgTiO at 2.1 Å", "on_the_relaxed_bare_face": "each element's outermost atom lies at a depth of 0.0 Å for O, 0.4 Å for Mg and 0.5 Å for Ti", "hse06_gap_eV": 5.27, "r2scan_rvv10_gap_without_spin_orbit_coupling_eV": 4.02, "spin_orbit_coupling_included": false, "bare_ionisation_energy_eV": 7.64, "bare_electron_affinity_eV": 2.37}, "film": {"formula": "Ca2Sn", "space_group": "Pnma", "lattice_lengths_A": [7.907, 5.04, 9.531], "face": "(001)", "cells_in_the_ending": 1, "outer_planes_before_relaxing": "Ca, Sn at 0.7 Å, Ca at 1.1 Å, Ca at 2.4 Å", "on_the_relaxed_bare_face": "each element's outermost atom lies at a depth of 0.0 Å for Ca and 0.5 Å for Sn", "note": "The lattice lengths are the unstrained crystal's, and the bare levels the strained film's.", "hse06_gap_eV": 0.38, "r2scan_rvv10_gap_without_spin_orbit_coupling_eV": 0.31, "spin_orbit_coupling_included": true, "bare_ionisation_energy_eV": 2.83, "bare_electron_affinity_eV": 2.45}, "fit": "2 cells of Ca₂Sn(001) on 3 of MgTiO₃(01-12), with [010] along [2-1-10], in 82.4 Å² and 210 atoms; the film is strained by +3.3% and +0.1% in the plane and −0.9% along its normal", "values": {"valence_offset_eV": 4.78, "conduction_offset_eV": -0.11, "work_of_separation_J_per_m2": 1.11, "shortest_distance_across_A": 2.21, "interface_dipole_eV": -0.03, "alignment": "between types I and II, as the two conduction edges are nearly level"}, "standard_errors": {"valence_offset_eV": 0.2, "conduction_offset_eV": 0.2, "interface_dipole_eV": 0.2}, "definitions": {"valence_offset_eV": "The film's valence edge less the substrate's.", "conduction_offset_eV": "The film's conduction edge less the substrate's.", "work_of_separation_J_per_m2": "The energy to part the interface into two relaxed slabs, with the film still strained.", "shortest_distance_across_A": "The shortest distance between an atom of the substrate and one of the film.", "interface_dipole_eV": "How far joining raises the film's levels against the substrate's, from where a common vacuum level puts them.", "standard_errors": "Rough allowances for tied endings, a field in a slab, charge in r²SCAN's bands or a semimetal's gap on the k-mesh. They aren't statistical, and leave out the method's own error."}, "search": ["the learned potential PET-MAD, with D3's dispersion, relaxed 32 placings, and has a work of separation of 1.29 J/m² for this one", "MgTiO₃ ends, before relaxing and in one cell of its face, in O₂, MgTi at 0.4 Å, O₂ at 1.2 Å, MgTiO at 2.1 Å", "Ca₂Sn ends, before relaxing and in one cell of its face, in Ca, Sn at 0.7 Å, Ca at 1.1 Å, Ca at 2.4 Å"], "other_endings": [], "bonding": "shortest distance across 2.21 Å (Ca–O, the film's atom first); contacts within 1.17 times their covalent radii and 0.7 Å of both atoms' shortest: Ca–O 12.1 per nm² at 2.21–2.69 Å, Sn–Ti 2.4 per nm² at 2.89–2.99 Å, Ca–Mg 2.4 per nm² at 2.90–3.04 Å, Ca–Ti 1.2 per nm² at 2.90 Å, Sn–Mg 1.2 per nm² at 3.08 Å", "structure": {"cell_A": [[5.045, 0.0, 0.0], [0.0, 16.337, 0.0], [0.0, 0.0, 53.76]], "symbols": "O O Ti Mg O O Mg Ti O O O O Ti Mg O O Mg Ti O O O O Ti Mg O O Mg Ti O O O O Ti Mg O O Mg Ti O O O O Ti Mg O O Mg Ti O O O O Ti Mg O O Mg Ti O O O O Ti Mg O O Mg Ti O O O O Ti Mg O O Mg Ti O O O O Ti Mg O O Mg Ti O O O O Ti Mg O O Mg Ti O O O O Ti Mg O O Mg Ti O O O O Ti Mg O O Mg Ti O O O O Ti Mg O O Mg Ti O O O O Ti Mg O O Mg Ti O O O O Ti Mg O O Mg Ti O O Ca Sn Ca Ca Sn Ca Ca Sn Ca Ca Sn Ca Ca Sn Ca Ca Sn Ca Ca Sn Ca Ca Sn Ca Ca Sn Ca Ca Sn Ca Ca Sn Ca Ca Sn Ca Ca Sn Ca Ca Sn Ca Ca Sn Ca Ca Sn Ca Ca Sn Ca Ca Sn Ca Ca Sn Ca Ca Sn Ca", "substrate_atoms": 150, "positions_from_the_learned_potential_A": [[4.34, 3.89, 6.7], [3.44, 1.09, 6.82], [4.86, 0.08, 7.22], [2.65, 2.95, 7.13], [1.06, 1.64, 7.69], [1.58, 4.52, 7.84], [0.07, 3.15, 8.59], [2.42, 0.56, 8.58], [4.2, 5.25, 8.94], [3.24, 2.48, 9.07], [1.81, 0.66, 10.33], [0.85, 3.35, 10.47], [2.54, 2.6, 10.76], [5.04, 5.29, 10.78], [3.51, 4.0, 11.5], [4.06, 1.43, 11.59], [2.52, 0.13, 12.31], [5.04, 2.84, 12.32], [1.68, 2.08, 12.61], [0.7, 4.78, 12.72], [4.35, 2.99, 14.05], [3.36, 0.24, 14.16], [0.0, 4.92, 14.45], [2.52, 2.19, 14.46], [0.98, 0.89, 15.18], [1.54, 3.77, 15.28], [0.0, 2.47, 16.01], [2.52, 5.18, 16.01], [4.2, 4.41, 16.3], [3.22, 1.67, 16.41], [1.83, 5.33, 17.74], [0.84, 2.58, 17.85], [2.52, 1.81, 18.14], [5.04, 4.52, 18.15], [3.56, 3.21, 18.91], [4.09, 0.65, 19.0], [2.61, 4.83, 19.65], [0.03, 2.05, 19.66], [1.73, 1.31, 19.98], [0.84, 4.03, 20.15], [4.49, 2.28, 21.43], [3.55, 4.9, 21.55], [0.33, 4.03, 21.88], [2.68, 1.41, 21.78], [1.05, 0.07, 22.46], [1.7, 2.97, 22.74], [0.21, 1.61, 23.32], [2.95, 4.56, 23.24], [4.35, 3.46, 23.87], [3.45, 0.85, 23.61], [4.34, 9.34, 6.7], [3.44, 6.54, 6.82], [4.86, 5.52, 7.22], [2.65, 8.4, 7.13], [1.06, 7.09, 7.69], [1.58, 9.97, 7.84], [0.07, 8.6, 8.59], [2.42, 6.0, 8.58], [4.2, 10.7, 8.94], [3.24, 7.92, 9.07], [1.81, 6.11, 10.33], [0.85, 8.79, 10.47], [2.54, 8.04, 10.76], [5.04, 10.73, 10.78], [3.51, 9.44, 11.5], [4.06, 6.88, 11.59], [2.52, 5.58, 12.31], [5.04, 8.29, 12.32], [1.68, 7.52, 12.61], [0.7, 10.22, 12.72], [4.35, 8.43, 14.05], [3.36, 5.69, 14.16], [0.0, 10.37, 14.45], [2.52, 7.63, 14.46], [0.98, 6.33, 15.18], [1.54, 9.21, 15.28], [0.0, 7.91, 16.01], [2.52, 10.63, 16.01], [4.2, 9.86, 16.3], [3.22, 7.11, 16.41], [1.83, 10.77, 17.74], [0.84, 8.02, 17.85], [2.52, 7.26, 18.14], [5.04, 9.97, 18.15], [3.49, 8.65, 18.9], [4.08, 6.1, 18.98], [2.47, 10.26, 19.67], [0.0, 7.52, 19.69], [1.66, 6.72, 20.01], [0.63, 9.46, 20.11], [4.29, 7.65, 21.41], [3.22, 10.39, 21.54], [4.88, 9.6, 21.8], [2.48, 6.94, 21.8], [1.16, 5.52, 22.87], [1.43, 8.43, 22.54], [5.04, 7.31, 23.45], [2.35, 9.82, 23.36], [4.02, 9.03, 23.56], [3.62, 6.03, 24.03], [4.34, 14.78, 6.7], [3.44, 11.99, 6.82], [4.86, 10.97, 7.22], [2.65, 13.84, 7.13], [1.06, 12.53, 7.69], [1.58, 15.41, 7.84], [0.07, 14.04, 8.59], [2.42, 11.45, 8.58], [4.2, 16.14, 8.94], [3.24, 13.37, 9.07], [1.81, 11.55, 10.33], [0.85, 14.24, 10.47], [2.54, 13.49, 10.76], [5.04, 16.18, 10.78], [3.51, 14.89, 11.5], [4.06, 12.32, 11.59], [2.52, 11.02, 12.31], [5.04, 13.74, 12.32], [1.68, 12.97, 12.61], [0.7, 15.67, 12.72], [4.35, 13.88, 14.05], [3.36, 11.13, 14.16], [0.0, 15.81, 14.45], [2.52, 13.08, 14.46], [0.98, 11.78, 15.18], [1.54, 14.66, 15.28], [0.0, 13.36, 16.01], [2.52, 16.07, 16.01], [4.2, 15.31, 16.3], [3.22, 12.56, 16.41], [1.83, 16.22, 17.74], [0.84, 13.47, 17.85], [2.52, 12.7, 18.14], [5.04, 15.42, 18.15], [3.51, 14.11, 18.87], [4.03, 11.54, 18.98], [2.52, 15.67, 19.71], [5.0, 12.95, 19.69], [1.62, 12.19, 20.01], [0.71, 14.85, 20.16], [4.22, 13.08, 21.41], [3.4, 15.72, 21.52], [0.01, 14.97, 21.86], [2.32, 12.35, 21.88], [0.8, 10.98, 22.72], [1.3, 13.8, 22.96], [4.71, 12.58, 23.27], [2.57, 15.58, 23.5], [3.83, 14.32, 23.84], [3.14, 11.55, 24.0], [1.32, 10.4, 47.06], [3.84, 12.18, 46.57], [3.84, 7.17, 46.48], [1.32, 13.13, 45.0], [1.32, 8.11, 44.73], [3.85, 10.35, 43.96], [3.85, 6.23, 42.7], [1.32, 12.16, 42.01], [1.32, 8.91, 41.64], [3.85, 11.4, 40.31], [3.84, 8.16, 39.94], [1.32, 14.06, 39.28], [1.33, 9.98, 37.95], [3.85, 12.24, 37.29], [3.85, 7.32, 36.92], [1.32, 13.0, 35.58], [1.33, 8.08, 35.22], [3.85, 10.34, 34.55], [3.85, 6.26, 33.23], [1.32, 12.16, 32.57], [1.32, 8.91, 32.2], [3.85, 11.4, 30.86], [3.84, 8.16, 30.5], [1.32, 14.04, 29.67], [1.45, 10.13, 28.53], [3.99, 12.31, 27.9], [3.89, 7.25, 27.49], [2.17, 13.13, 25.3], [1.46, 8.25, 25.95], [4.21, 10.2, 25.57], [1.32, 2.23, 47.06], [3.84, 4.01, 46.57], [3.84, 15.34, 46.48], [1.32, 4.96, 45.0], [1.32, 16.28, 44.73], [3.85, 2.19, 43.96], [3.85, 14.4, 42.7], [1.32, 3.99, 42.01], [1.32, 0.74, 41.64], [3.85, 3.24, 40.31], [3.84, 16.33, 39.94], [1.32, 5.89, 39.28], [1.33, 1.81, 37.95], [3.85, 4.07, 37.29], [3.85, 15.49, 36.92], [1.32, 4.83, 35.58], [1.33, 16.24, 35.22], [3.85, 2.17, 34.55], [3.85, 14.43, 33.23], [1.32, 3.99, 32.57], [1.32, 0.74, 32.2], [3.85, 3.24, 30.86], [3.84, 16.33, 30.5], [1.33, 5.87, 29.65], [1.18, 1.93, 28.5], [3.65, 4.12, 27.87], [3.79, 15.39, 27.52], [0.33, 4.97, 25.32], [1.19, 16.3, 25.98], [3.39, 1.98, 25.52]], "relaxed_positions_A": [[4.34, 3.89, 6.7], [3.44, 1.09, 6.82], [4.86, 0.08, 7.22], [2.65, 2.95, 7.13], [1.06, 1.64, 7.69], [1.58, 4.52, 7.84], [0.07, 3.15, 8.59], [2.42, 0.56, 8.58], [4.2, 5.25, 8.94], [3.24, 2.48, 9.07], [1.81, 0.66, 10.33], [0.85, 3.35, 10.47], [2.54, 2.6, 10.76], [5.04, 5.29, 10.78], [3.51, 4.0, 11.5], [4.06, 1.43, 11.59], [2.52, 0.13, 12.31], [5.04, 2.84, 12.32], [1.68, 2.08, 12.61], [0.7, 4.78, 12.72], [4.35, 2.99, 14.05], [3.36, 0.24, 14.16], [0.0, 4.92, 14.45], [2.52, 2.19, 14.46], [0.98, 0.89, 15.18], [1.54, 3.77, 15.28], [0.0, 2.47, 16.01], [2.52, 5.18, 16.01], [4.2, 4.41, 16.3], [3.22, 1.67, 16.41], [1.83, 5.33, 17.74], [0.84, 2.58, 17.85], [2.52, 1.81, 18.14], [5.04, 4.52, 18.15], [3.54, 3.21, 18.89], [4.09, 0.66, 18.98], [2.6, 4.82, 19.68], [0.03, 2.05, 19.68], [1.72, 1.3, 19.98], [0.82, 4.01, 20.15], [4.48, 2.26, 21.43], [3.54, 4.92, 21.56], [0.31, 4.04, 21.9], [2.67, 1.41, 21.8], [1.04, 0.07, 22.46], [1.7, 2.97, 22.76], [0.19, 1.61, 23.32], [2.92, 4.56, 23.25], [4.35, 3.47, 23.85], [3.43, 0.85, 23.64], [4.34, 9.34, 6.7], [3.44, 6.54, 6.82], [4.86, 5.52, 7.22], [2.65, 8.4, 7.13], [1.06, 7.09, 7.69], [1.58, 9.97, 7.84], [0.07, 8.6, 8.59], [2.42, 6.0, 8.58], [4.2, 10.7, 8.94], [3.24, 7.92, 9.07], [1.81, 6.11, 10.33], [0.85, 8.79, 10.47], [2.54, 8.04, 10.76], [5.04, 10.73, 10.78], [3.51, 9.44, 11.5], [4.06, 6.88, 11.59], [2.52, 5.58, 12.31], [5.04, 8.29, 12.32], [1.68, 7.52, 12.61], [0.7, 10.22, 12.72], [4.35, 8.43, 14.05], [3.36, 5.69, 14.16], [0.0, 10.37, 14.45], [2.52, 7.63, 14.46], [0.98, 6.33, 15.18], [1.54, 9.21, 15.28], [0.0, 7.91, 16.01], [2.52, 10.63, 16.01], [4.2, 9.86, 16.3], [3.22, 7.11, 16.41], [1.83, 10.77, 17.74], [0.84, 8.02, 17.85], [2.52, 7.26, 18.14], [5.04, 9.97, 18.15], [3.47, 8.66, 18.87], [4.07, 6.11, 18.96], [2.46, 10.25, 19.68], [0.0, 7.53, 19.71], [1.67, 6.73, 20.01], [0.62, 9.45, 20.1], [4.29, 7.64, 21.4], [3.23, 10.4, 21.51], [4.86, 9.62, 21.82], [2.49, 6.93, 21.82], [1.16, 5.53, 22.87], [1.44, 8.43, 22.53], [5.06, 7.31, 23.45], [2.32, 9.79, 23.42], [4.04, 9.04, 23.55], [3.63, 6.04, 24.01], [4.34, 14.78, 6.7], [3.44, 11.99, 6.82], [4.86, 10.97, 7.22], [2.65, 13.84, 7.13], [1.06, 12.53, 7.69], [1.58, 15.41, 7.84], [0.07, 14.04, 8.59], [2.42, 11.45, 8.58], [4.2, 16.14, 8.94], [3.24, 13.37, 9.07], [1.81, 11.55, 10.33], [0.85, 14.24, 10.47], [2.54, 13.49, 10.76], [5.04, 16.18, 10.78], [3.51, 14.89, 11.5], [4.06, 12.32, 11.59], [2.52, 11.02, 12.31], [5.04, 13.74, 12.32], [1.68, 12.97, 12.61], [0.7, 15.67, 12.72], [4.35, 13.88, 14.05], [3.36, 11.13, 14.16], [0.0, 15.81, 14.45], [2.52, 13.08, 14.46], [0.98, 11.78, 15.18], [1.54, 14.66, 15.28], [0.0, 13.36, 16.01], [2.52, 16.07, 16.01], [4.2, 15.31, 16.3], [3.22, 12.56, 16.41], [1.83, 16.22, 17.74], [0.84, 13.47, 17.85], [2.52, 12.7, 18.14], [5.04, 15.42, 18.15], [3.5, 14.11, 18.86], [4.03, 11.55, 18.96], [2.51, 15.66, 19.73], [5.0, 12.95, 19.72], [1.62, 12.19, 20.01], [0.69, 14.84, 20.16], [4.22, 13.07, 21.41], [3.4, 15.73, 21.53], [0.0, 14.97, 21.89], [2.32, 12.32, 21.92], [0.8, 10.98, 22.72], [1.29, 13.81, 22.96], [4.71, 12.59, 23.3], [2.54, 15.57, 23.54], [3.81, 14.32, 23.85], [3.11, 11.55, 23.98], [1.33, 10.44, 47.06], [3.85, 12.23, 46.56], [3.85, 7.22, 46.47], [1.33, 13.17, 44.99], [1.33, 8.16, 44.72], [3.85, 10.4, 43.95], [3.85, 6.27, 42.69], [1.33, 12.21, 42.0], [1.33, 8.96, 41.63], [3.85, 11.45, 40.3], [3.85, 8.21, 39.93], [1.32, 14.11, 39.27], [1.33, 10.02, 37.95], [3.85, 12.29, 37.28], [3.85, 7.37, 36.92], [1.33, 13.05, 35.58], [1.33, 8.12, 35.21], [3.85, 10.39, 34.55], [3.85, 6.31, 33.22], [1.33, 12.21, 32.56], [1.33, 8.96, 32.19], [3.85, 11.45, 30.86], [3.85, 8.21, 30.49], [1.3, 14.09, 29.75], [1.46, 10.17, 28.56], [4.08, 12.34, 27.88], [3.93, 7.31, 27.52], [2.17, 13.1, 25.36], [1.52, 8.36, 25.92], [4.2, 10.23, 25.58], [1.33, 2.27, 47.06], [3.85, 4.06, 46.56], [3.85, 15.39, 46.47], [1.33, 5.0, 44.99], [1.33, 16.33, 44.72], [3.85, 2.23, 43.95], [3.85, 14.44, 42.69], [1.33, 4.04, 42.0], [1.33, 0.79, 41.63], [3.85, 3.28, 40.3], [3.85, 16.38, 39.93], [1.32, 5.94, 39.27], [1.33, 1.85, 37.95], [3.85, 4.12, 37.28], [3.85, 15.54, 36.92], [1.33, 4.88, 35.58], [1.33, 16.29, 35.21], [3.85, 2.22, 34.55], [3.85, 14.48, 33.22], [1.33, 4.04, 32.56], [1.33, 0.79, 32.19], [3.85, 3.28, 30.86], [3.85, 16.38, 30.49], [1.36, 5.93, 29.81], [1.18, 1.91, 28.51], [3.48, 4.19, 27.82], [3.78, 15.4, 27.53], [0.3, 4.96, 25.35], [1.18, 16.3, 25.98], [3.41, 1.99, 25.53]], "largest_force_eV_per_A": 0.018}, "notes_on_the_results": {"warnings": ["In r²SCAN's narrower gaps the two crystals' bands overlap, so charge that passes between them may make the offsets too small.", "The joined cell has rearranged, moving an atom of Ca in Ca₂Sn by 1.3 Å, and another search could end elsewhere."]}, "run_times": ["structure search with the learned potential PET-MAD and D3 (210 atoms): 605 s on 16 vCPUs (AMD EPYC).", "r²SCAN+rVV10 potentials and edges of a bulk crystal in our DFT code, 2 runs (10 to 12 atoms): 5 to 7 s each on 16 vCPUs (AMD EPYC).", "HSE06 band edges of a bulk crystal in our DFT code, 2 runs (10 to 12 atoms): 7 to 13 s each on 16 vCPUs (AMD EPYC).", "r²SCAN+rVV10 relaxation of a slab in our DFT code, 3 runs (60 to 210 atoms): 104 to 1,617 s each on 16 vCPUs (AMD EPYC, Intel Xeon).", "r²SCAN+rVV10 single point of a slab in our DFT code, 3 runs (60 to 210 atoms): 56 to 501 s each on 16 vCPUs (Intel Xeon)."]}